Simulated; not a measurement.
{"material": "P4₂/mnm TiO₂(110) on F-43m GaSb(110)", "family": "junctions of semiconductors and insulators", "design": {"substrate": "GaSb", "film": "TiO2", "fit": 1}, "method": "One abrupt interface between two stoichiometric slabs in vacuum, at 0 K, with the film strained to the substrate. Each crystal was relaxed beforehand in r²SCAN+rVV10 in VASP. The learned potential PET-MAD ranked its faces and endings, and with D3 chose the arrangement, and but for a ferromagnet set the film's thinning and inner displacements and each slab's far face, which DFT holds as they are. r²SCAN+rVV10 in our DFT code (PAW, 480 eV, dipole correction) relaxed up to 6 Å on each side of the interface, and the same atoms of each slab alone, for up to three pairs of endings. The values are those of the pair with the highest work of separation less what its two cuts cost in the potential. Band edges are those of the unstrained bulk crystals in HSE06, plus any spin–orbit shift from r²SCAN in VASP, lined up by the atoms' potentials in each slab's middle, and followed to the interface along any field there.", "check_against_measurements": {"summary": "The valence offsets were compared with published measurements on 103 pairs, whatever face was measured, and the conduction offsets on 40, many of them derived from measured gaps. They were 0.91 and 0.93 eV off (root mean square). Half of the valence offsets were within 0.38 eV, but 19 missed by over 1 eV, and the worst by 3.9 eV. Sorted afterwards, those with a face that is said to be made neutral by a partly filled plane, or with a warning of a field, did no better than predicting no change, and those with a gap of over 6 eV were about 1.2 eV off. The work and the dipole are unchecked. About a fifth of the library was added after this comparison: most of its magnets, ordered alloys and semimetals, every crystal of over 24 atoms, and those with Pr, Nd or a noble gas.", "properties": {"valence offset": {"bar": "missed, with a mean error in a change of 0.92 eV, against a bar of 0.35 and 1.76 for predicting no change", "least_change_taken_as_resolved": "0.95 eV"}, "conduction offset": {"bar": "missed, with a mean error in a change of 0.70 eV, against a bar of 0.35 and 1.42 for predicting no change", "least_change_taken_as_resolved": "0.95 eV"}}}, "known_limit": "Our DFT code often warns that a k-mesh, which is shifted off Γ, lacks the crystal's symmetry. For 107 bulk crystals with that warning, the HSE06 gaps were within 0.1 eV of VASP's. Its effect on the slabs is untested.", "warnings": ["Nothing tests whether the two crystals would react, or whether this interface could be grown. Other faces, endings or oxygen contents can give very different values."], "caution": "Some of these results are doubtful; see the notes after them.", "substrate": {"formula": "GaSb", "space_group": "F-43m", "lattice_lengths_A": [6.11, 6.11, 6.11], "face": "(110)", "cells_in_the_ending": 1, "outer_planes_before_relaxing": "GaSb, GaSb at 2.2 Å", "hse06_gap_eV": 0.61, "spin_orbit_coupling_included": true, "bare_ionisation_energy_eV": 4.57, "bare_electron_affinity_eV": 3.95}, "film": {"formula": "TiO2", "space_group": "P4_2/mnm", "lattice_lengths_A": [4.587, 4.587, 2.957], "face": "(110)", "cells_in_the_ending": 1, "outer_planes_before_relaxing": "O, Ti₂O₂ at 1.3 Å, O at 2.5 Å", "hse06_gap_eV": 3.37, "spin_orbit_coupling_included": false, "bare_ionisation_energy_eV": 8.04, "bare_electron_affinity_eV": 4.66}, "fit": "4 cells of TiO₂(110) on 3 of GaSb(110), with [001] along [001], in 79.2 Å² and 210 atoms; the film is strained by +3.3% and −0.1% in the plane and −0.9% along its normal", "values": {"valence_offset_eV": -2.41, "conduction_offset_eV": 0.35, "work_of_separation_J_per_m2": 0.29, "shortest_distance_across_A": 1.89, "interface_dipole_eV": 1.06, "alignment": "straddling (type I), with the lower conduction edge in GaSb and the higher valence edge in GaSb"}, "standard_errors": {}, "definitions": {"valence_offset_eV": "The film's valence edge less the substrate's.", "conduction_offset_eV": "The film's conduction edge less the substrate's.", "work_of_separation_J_per_m2": "The energy to part the interface into two relaxed slabs, with the film still strained.", "shortest_distance_across_A": "The shortest distance between an atom of the substrate and one of the film.", "interface_dipole_eV": "How far joining raises the film's levels against the substrate's, from where a common vacuum level puts them."}, "search": ["the learned potential PET-MAD, with D3's dispersion, relaxed 32 placings, and has a work of separation of 0.60 J/m² for this one", "GaSb ends, before relaxing and in one cell of its face, in GaSb, GaSb at 2.2 Å", "TiO₂ ends, before relaxing and in one cell of its face, in O, Ti₂O₂ at 1.3 Å, O at 2.5 Å"], "other_endings": [], "bonding": "shortest distance across 1.89 Å (O–Ga, the film's atom first); contacts within 1.17 times their covalent radii and 0.7 Å of both atoms' shortest: O–Ga 1.3 per nm² at 1.89 Å, O–Sb 1.3 per nm² at 2.00 Å, Ti–Sb 2.5 per nm² at 3.24–3.25 Å", "structure": {"cell_A": [[0.0, 6.11, 0.0], [-12.961, 0.0, 0.0], [0.0, 0.0, 56.0]], "symbols": "Ga Sb Ga Sb Ga Sb Ga Sb Ga Sb Ga Sb Ga Sb Ga Sb Ga Sb Ga Sb Ga Sb Ga Sb Ga Sb Ga Sb Ga Sb Ga Sb Ga Sb Ga Sb Ga Sb Ga Sb Ga Sb Ga Sb Ga Sb Ga Sb Ga Sb Ga Sb Ga Sb Ga Sb Ga Sb Ga Sb Ga Sb Ga Sb Ga Sb O Ti Ti O O O O Ti Ti O O O O Ti Ti O O O O Ti Ti O O O O Ti Ti O O O O Ti Ti O O O O Ti Ti O O O O Ti Ti O O O O Ti Ti O O O O Ti Ti O O O O Ti Ti O O O O Ti Ti O O O O Ti Ti O O O O Ti Ti O O O O Ti Ti O O O O Ti Ti O O O O Ti Ti O O O O Ti Ti O O O O Ti Ti O O O O Ti Ti O O O O Ti Ti O O O O Ti Ti O O O O Ti Ti O O O O Ti Ti O O O", "substrate_atoms": 66, "positions_from_the_learned_potential_A": [[-4.33, 0.46, 7.63], [-6.49, 1.74, 6.85], [-6.48, 3.03, 9.19], [-4.32, 4.57, 9.31], [-8.64, 0.01, 11.46], [-6.48, 1.55, 11.42], [-6.48, 3.05, 13.6], [-8.64, 4.58, 13.6], [-8.64, 0.0, 15.76], [-6.48, 1.53, 15.76], [-6.48, 3.05, 17.92], [-8.64, 4.58, 17.92], [-8.64, 0.0, 20.08], [-6.48, 1.53, 20.08], [-6.48, 3.05, 22.24], [-8.64, 4.58, 22.24], [-8.64, 6.06, 24.45], [-6.52, 1.54, 24.42], [-6.54, 2.98, 26.65], [-8.65, 4.59, 26.67], [-8.64, 0.09, 28.82], [-6.44, 1.67, 28.96], [-0.01, 0.46, 7.63], [-2.17, 1.74, 6.85], [-2.16, 3.03, 9.19], [-12.96, 4.57, 9.31], [-4.32, 0.01, 11.46], [-2.16, 1.55, 11.42], [-2.16, 3.05, 13.6], [-4.32, 4.58, 13.6], [-4.32, 0.0, 15.76], [-2.16, 1.53, 15.76], [-2.16, 3.05, 17.92], [-4.32, 4.58, 17.92], [-4.32, 0.0, 20.08], [-2.16, 1.53, 20.08], [-2.16, 3.05, 22.24], [-4.32, 4.58, 22.24], [-4.35, 0.04, 24.36], [-2.16, 1.54, 24.43], [-2.17, 3.17, 26.54], [-4.38, 4.53, 26.45], [-4.44, 0.31, 28.17], [-2.16, 1.52, 28.6], [-8.65, 0.46, 7.63], [-10.81, 1.74, 6.85], [-10.8, 3.03, 9.19], [-8.64, 4.57, 9.31], [-12.96, 0.01, 11.46], [-10.8, 1.55, 11.42], [-10.8, 3.05, 13.6], [0.0, 4.58, 13.6], [0.0, 0.0, 15.76], [-10.8, 1.53, 15.76], [-10.8, 3.05, 17.92], [0.0, 4.58, 17.92], [0.0, 0.0, 20.08], [-10.8, 1.53, 20.08], [-10.8, 3.05, 22.24], [0.0, 4.58, 22.24], [-12.93, 0.04, 24.36], [-10.77, 1.54, 24.41], [-10.75, 2.97, 26.65], [-12.91, 4.52, 26.44], [-12.84, 0.3, 28.17], [-10.84, 1.67, 28.96], [-5.4, 2.28, 49.15], [-2.16, 2.27, 47.74], [-5.41, 3.82, 48.13], [-3.37, 3.8, 48.04], [-0.95, 3.8, 48.05], [-5.4, 2.26, 46.65], [-2.15, 2.27, 45.96], [-5.27, 2.28, 44.82], [-2.02, 3.8, 44.6], [-0.21, 3.79, 44.71], [-4.1, 3.79, 44.73], [-2.15, 2.27, 43.46], [-5.4, 2.27, 42.75], [-2.15, 2.27, 41.5], [-5.39, 3.79, 41.5], [-3.42, 3.79, 41.5], [-0.89, 3.8, 41.5], [-5.39, 2.27, 40.24], [-2.16, 2.27, 39.53], [-5.39, 2.27, 38.28], [-2.15, 3.79, 38.28], [-0.18, 3.79, 38.28], [-4.13, 3.8, 38.28], [-2.15, 2.27, 37.03], [-5.4, 2.27, 36.32], [-2.09, 2.33, 35.05], [-5.3, 3.8, 35.19], [-3.43, 3.77, 35.06], [-0.89, 3.8, 35.05], [-5.37, 2.27, 33.8], [-2.16, 2.21, 33.08], [-5.36, 2.29, 31.99], [-2.17, 3.92, 31.62], [-0.15, 3.78, 31.69], [-4.18, 3.79, 31.68], [-2.17, 2.21, 30.49], [-11.88, 2.28, 49.15], [-8.64, 2.27, 47.74], [-11.89, 3.82, 48.13], [-9.85, 3.8, 48.04], [-7.43, 3.8, 48.05], [-11.88, 2.26, 46.65], [-8.63, 2.27, 45.96], [-11.75, 2.28, 44.82], [-8.5, 3.8, 44.6], [-6.69, 3.79, 44.71], [-10.58, 3.79, 44.73], [-8.63, 2.27, 43.46], [-11.88, 2.27, 42.75], [-8.63, 2.27, 41.5], [-11.87, 3.79, 41.5], [-9.9, 3.79, 41.5], [-7.37, 3.8, 41.5], [-11.87, 2.27, 40.24], [-8.64, 2.27, 39.53], [-11.87, 2.27, 38.28], [-8.63, 3.79, 38.28], [-6.66, 3.79, 38.28], [-10.61, 3.8, 38.28], [-8.63, 2.27, 37.03], [-11.88, 2.27, 36.32], [-8.51, 2.33, 35.11], [-11.75, 3.79, 35.18], [-9.92, 3.79, 35.09], [-7.34, 3.8, 35.08], [-11.89, 2.27, 33.81], [-8.66, 2.3, 33.18], [-11.93, 2.29, 31.99], [-8.65, 3.87, 31.67], [-6.64, 3.83, 31.78], [-10.66, 3.84, 31.77], [-8.65, 2.3, 30.73], [-5.4, 5.33, 49.15], [-2.16, 5.33, 47.74], [-5.41, 0.77, 48.13], [-3.37, 0.74, 48.04], [-0.95, 0.74, 48.05], [-5.4, 5.31, 46.65], [-2.15, 5.32, 45.96], [-5.27, 5.33, 44.82], [-2.02, 0.74, 44.6], [-0.21, 0.73, 44.71], [-4.1, 0.74, 44.73], [-2.15, 5.32, 43.46], [-5.4, 5.32, 42.75], [-2.15, 5.32, 41.5], [-5.39, 0.74, 41.5], [-3.42, 0.73, 41.5], [-0.89, 0.74, 41.5], [-5.39, 5.32, 40.24], [-2.16, 5.32, 39.53], [-5.39, 5.32, 38.28], [-2.15, 0.74, 38.28], [-0.18, 0.73, 38.28], [-4.13, 0.74, 38.28], [-2.15, 5.32, 37.03], [-5.4, 5.32, 36.32], [-2.05, 5.37, 35.1], [-5.29, 0.75, 35.18], [-3.44, 0.72, 35.06], [-0.88, 0.73, 35.06], [-5.37, 5.31, 33.84], [-2.16, 5.31, 33.07], [-5.46, 5.33, 32.07], [-2.17, 0.74, 31.93], [-0.15, 0.73, 31.72], [-4.18, 0.73, 31.71], [-2.16, 5.32, 30.57], [-11.88, 5.33, 49.15], [-8.64, 5.33, 47.74], [-11.89, 0.77, 48.13], [-9.85, 0.74, 48.04], [-7.43, 0.74, 48.05], [-11.88, 5.31, 46.65], [-8.63, 5.32, 45.96], [-11.75, 5.33, 44.82], [-8.5, 0.74, 44.6], [-6.69, 0.73, 44.71], [-10.58, 0.74, 44.73], [-8.63, 5.32, 43.46], [-11.88, 5.32, 42.75], [-8.63, 5.32, 41.5], [-11.87, 0.74, 41.5], [-9.9, 0.73, 41.5], [-7.37, 0.74, 41.5], [-11.87, 5.32, 40.24], [-8.64, 5.32, 39.53], [-11.87, 5.32, 38.28], [-8.63, 0.74, 38.28], [-6.66, 0.73, 38.28], [-10.61, 0.74, 38.28], [-8.63, 5.32, 37.03], [-11.88, 5.32, 36.32], [-8.57, 5.38, 35.04], [-11.78, 0.75, 35.18], [-9.92, 0.72, 35.07], [-7.35, 0.75, 35.06], [-11.9, 5.31, 33.84], [-8.64, 5.32, 33.13], [-11.84, 5.33, 32.07], [-8.65, 0.88, 32.0], [-6.66, 0.71, 31.86], [-10.63, 0.71, 31.85], [-8.64, 5.38, 30.54]], "relaxed_positions_A": [[-4.33, 0.46, 7.63], [-6.49, 1.74, 6.85], [-6.48, 3.03, 9.19], [-4.32, 4.57, 9.31], [-8.64, 0.01, 11.46], [-6.48, 1.55, 11.42], [-6.48, 3.05, 13.6], [-8.64, 4.58, 13.6], [-8.64, 0.0, 15.76], [-6.48, 1.53, 15.76], [-6.48, 3.05, 17.92], [-8.64, 4.58, 17.92], [-8.64, 0.0, 20.08], [-6.48, 1.53, 20.08], [-6.48, 3.05, 22.24], [-8.64, 4.58, 22.24], [-8.64, 6.04, 24.46], [-6.52, 1.52, 24.4], [-6.52, 2.96, 26.61], [-8.63, 4.58, 26.69], [-8.62, 0.14, 28.81], [-6.45, 1.74, 28.95], [-0.01, 0.46, 7.63], [-2.17, 1.74, 6.85], [-2.16, 3.03, 9.19], [-12.96, 4.57, 9.31], [-4.32, 0.01, 11.46], [-2.16, 1.55, 11.42], [-2.16, 3.05, 13.6], [-4.32, 4.58, 13.6], [-4.32, 0.0, 15.76], [-2.16, 1.53, 15.76], [-2.16, 3.05, 17.92], [-4.32, 4.58, 17.92], [-4.32, 0.0, 20.08], [-2.16, 1.53, 20.08], [-2.16, 3.05, 22.24], [-4.32, 4.58, 22.24], [-4.34, 0.04, 24.36], [-2.15, 1.54, 24.43], [-2.15, 3.18, 26.54], [-4.38, 4.54, 26.46], [-4.46, 0.28, 28.26], [-2.15, 1.48, 28.57], [-8.65, 0.46, 7.63], [-10.81, 1.74, 6.85], [-10.8, 3.03, 9.19], [-8.64, 4.57, 9.31], [-12.96, 0.01, 11.46], [-10.8, 1.55, 11.42], [-10.8, 3.05, 13.6], [0.0, 4.58, 13.6], [0.0, 0.0, 15.76], [-10.8, 1.53, 15.76], [-10.8, 3.05, 17.92], [0.0, 4.58, 17.92], [0.0, 0.0, 20.08], [-10.8, 1.53, 20.08], [-10.8, 3.05, 22.24], [0.0, 4.58, 22.24], [-12.93, 0.04, 24.36], [-10.75, 1.52, 24.4], [-10.75, 2.96, 26.61], [-12.89, 4.54, 26.46], [-12.79, 0.28, 28.26], [-10.81, 1.73, 28.95], [-5.39, 2.29, 49.14], [-2.16, 2.29, 47.72], [-5.4, 3.84, 48.12], [-3.36, 3.81, 48.02], [-0.94, 3.82, 48.03], [-5.39, 2.28, 46.63], [-2.14, 2.29, 45.94], [-5.26, 2.29, 44.8], [-2.01, 3.82, 44.59], [-0.2, 3.81, 44.7], [-4.09, 3.81, 44.71], [-2.14, 2.28, 43.44], [-5.39, 2.28, 42.73], [-2.14, 2.28, 41.48], [-5.38, 3.81, 41.48], [-3.41, 3.81, 41.48], [-0.88, 3.82, 41.48], [-5.38, 2.28, 40.23], [-2.15, 2.28, 39.52], [-5.39, 2.28, 38.27], [-2.14, 3.81, 38.27], [-0.17, 3.81, 38.27], [-4.12, 3.82, 38.27], [-2.14, 2.28, 37.01], [-5.39, 2.28, 36.3], [-2.18, 2.31, 35.01], [-5.44, 3.81, 35.14], [-3.41, 3.81, 35.03], [-0.87, 3.81, 35.03], [-5.37, 2.29, 33.76], [-2.15, 2.24, 33.02], [-5.35, 2.32, 31.94], [-2.14, 3.94, 31.56], [-0.14, 3.82, 31.64], [-4.15, 3.82, 31.64], [-2.14, 2.24, 30.41], [-11.87, 2.29, 49.14], [-8.64, 2.29, 47.72], [-11.88, 3.84, 48.12], [-9.84, 3.81, 48.02], [-7.42, 3.82, 48.03], [-11.88, 2.28, 46.63], [-8.62, 2.29, 45.94], [-11.74, 2.29, 44.8], [-8.49, 3.82, 44.59], [-6.68, 3.81, 44.7], [-10.57, 3.81, 44.71], [-8.62, 2.28, 43.44], [-11.87, 2.28, 42.73], [-8.63, 2.28, 41.48], [-11.86, 3.81, 41.48], [-9.89, 3.81, 41.48], [-7.36, 3.82, 41.48], [-11.86, 2.28, 40.23], [-8.63, 2.28, 39.52], [-11.87, 2.28, 38.27], [-8.62, 3.81, 38.27], [-6.65, 3.81, 38.27], [-10.6, 3.82, 38.27], [-8.62, 2.28, 37.01], [-11.87, 2.28, 36.3], [-8.67, 2.33, 35.08], [-11.91, 3.81, 35.13], [-9.91, 3.82, 35.06], [-7.34, 3.81, 35.06], [-11.88, 2.29, 33.76], [-8.63, 2.33, 33.14], [-11.9, 2.32, 31.94], [-8.62, 3.9, 31.64], [-6.61, 3.87, 31.73], [-10.63, 3.87, 31.73], [-8.62, 2.31, 30.69], [-5.39, 5.35, 49.14], [-2.16, 5.35, 47.72], [-5.4, 0.79, 48.12], [-3.36, 0.76, 48.02], [-0.94, 0.76, 48.03], [-5.39, 5.33, 46.63], [-2.14, 5.34, 45.94], [-5.26, 5.35, 44.8], [-2.01, 0.76, 44.59], [-0.2, 0.75, 44.7], [-4.09, 0.76, 44.71], [-2.14, 5.34, 43.44], [-5.39, 5.34, 42.73], [-2.14, 5.34, 41.48], [-5.38, 0.76, 41.48], [-3.41, 0.75, 41.48], [-0.88, 0.76, 41.48], [-5.38, 5.34, 40.23], [-2.15, 5.34, 39.52], [-5.39, 5.34, 38.27], [-2.14, 0.76, 38.27], [-0.17, 0.75, 38.27], [-4.12, 0.76, 38.27], [-2.14, 5.34, 37.01], [-5.39, 5.34, 36.3], [-2.18, 5.35, 35.07], [-5.43, 0.77, 35.13], [-3.42, 0.75, 35.03], [-0.87, 0.74, 35.03], [-5.35, 5.33, 33.8], [-2.15, 5.33, 33.01], [-5.42, 5.36, 32.02], [-2.14, 0.75, 31.9], [-0.13, 0.76, 31.65], [-4.16, 0.76, 31.65], [-2.14, 5.36, 30.51], [-11.87, 5.35, 49.14], [-8.64, 5.35, 47.72], [-11.88, 0.79, 48.12], [-9.84, 0.76, 48.02], [-7.42, 0.76, 48.03], [-11.88, 5.33, 46.63], [-8.62, 5.34, 45.94], [-11.74, 5.35, 44.8], [-8.49, 0.76, 44.59], [-6.68, 0.75, 44.7], [-10.57, 0.76, 44.71], [-8.62, 5.34, 43.44], [-11.87, 5.34, 42.73], [-8.63, 5.34, 41.48], [-11.86, 0.76, 41.48], [-9.89, 0.75, 41.48], [-7.36, 0.76, 41.48], [-11.86, 5.34, 40.23], [-8.63, 5.34, 39.52], [-11.87, 5.34, 38.27], [-8.62, 0.76, 38.27], [-6.65, 0.75, 38.27], [-10.6, 0.76, 38.27], [-8.62, 5.34, 37.01], [-11.87, 5.34, 36.3], [-8.66, 5.37, 35.01], [-11.91, 0.77, 35.13], [-9.91, 0.76, 35.04], [-7.34, 0.76, 35.04], [-11.89, 5.33, 33.8], [-8.63, 5.34, 33.09], [-11.82, 5.36, 32.02], [-8.62, 0.89, 31.98], [-6.64, 0.73, 31.82], [-10.6, 0.74, 31.82], [-8.62, 5.4, 30.5]], "largest_force_eV_per_A": 0.067}, "notes_on_the_results": {"warnings": ["The slab of TiO₂ carries a field, by which its levels are put 0.21 eV lower at the interface than in its middle. The values are less sure for that.", "The joined cell has next to no gap in r²SCAN, so the offsets depend on how the states there are filled."]}, "run_times": ["structure search with the learned potential PET-MAD and D3 (210 atoms): 749 s on 16 vCPUs (AMD EPYC).", "r²SCAN+rVV10 potentials and edges of a bulk crystal in our DFT code, 2 runs (2 to 6 atoms): 4 s each on 16 vCPUs (AMD EPYC).", "HSE06 band edges of a bulk crystal in our DFT code, 2 runs (2 to 6 atoms): 6 to 8 s each on 16 vCPUs (AMD EPYC).", "r²SCAN+rVV10 relaxation of a slab in our DFT code, 3 runs (66 to 210 atoms): 51 to 2,034 s each on 16 vCPUs (AMD EPYC, Intel Xeon).", "r²SCAN+rVV10 single point of a slab in our DFT code, 3 runs (66 to 210 atoms): 42 to 550 s each on 16 vCPUs (AMD EPYC)."]}